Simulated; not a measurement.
{"formula": "SrCaPt", "space_group": "Pnma", "property": "Bader charges", "method": {"name": "r²SCAN, with Bader's analysis of the density", "program": "our DFT code", "known_error": "In our tests on over 100 crystals, our DFT code's and VASP's mean charges of an element differed by 0.01 e in the median, and by about 0.3 e at most, in perchlorates, where our DFT code's match a calculation with all the electrons."}, "notes": ["A Bader charge is not an oxidation state: in a salt it's usually smaller, and in an alloy it also counts how the atoms share the space.", "Our own script averages the atoms' charges, and gives any maximum of the density on a bond between two like atoms of a non-metal or metalloid to those atoms.", "Electrons between the atoms, as in an electride, count as an atom's unless the density has a maximum there.", "The values leave out spin–orbit coupling."], "structure": {"cell": {"a": 8.003, "b": 4.597, "c": 9.25}, "sites": [["Sr", "4c", 0.0265, 0.25, 0.1711], ["Ca", "4c", 0.1432, 0.25, 0.566], ["Pt", "4c", 0.2715, 0.25, 0.8789]], "relaxed_in": "r²SCAN", "starting_structure": "a guess, made by putting other elements into another crystal's structure, and relaxing or resizing it with learned potentials"}, "values": {"mean_charges_e": {"Sr": 1.23, "Ca": 1.23, "Pt": -2.47}, "mean_basin_volumes_Å3": {"Sr": 22.3, "Ca": 15.9, "Pt": 46.9}}, "ground_state": {"method": "r²SCAN", "program": "our DFT code", "energy_above_hull_meV_per_atom": 0, "magnetic_order": "none"}, "run_times": {"this_property": ["Our DFT code, r²SCAN single point with Bader charges (12 atoms, 270 k-points): 15 s on 16 vCPUs (AMD EPYC)."]}}